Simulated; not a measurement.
{"formula": "PaSc3Tc3", "space_group": "R3m", "property": "Bader charges", "method": {"name": "r²SCAN, with Bader's analysis of the density", "program": "our DFT code", "known_error": "In our tests on over 100 crystals, our DFT code's and VASP's mean charges of an element differed by 0.01 e in the median, and by about 0.3 e at most, in perchlorates, where our DFT code's match a calculation with all the electrons."}, "notes": ["A Bader charge is not an oxidation state: in a salt it's usually smaller, and in an alloy it also counts how the atoms share the space.", "Our own script averages the atoms' charges, and gives any maximum of the density on a bond between two like atoms of a non-metal or metalloid to those atoms.", "Electrons between the atoms, as in an electride, count as an atom's unless the density has a maximum there.", "The values leave out spin–orbit coupling.", "The remaining notes are on the crystal's structure and ground state.", "Few compounds of Pa have been made, so a missing competing phase is likelier than usual.", "DFT can miss strong correlation in the 5f bands of protactinium, so the real states at the Fermi level may be quite different."], "values": {"mean_charges_e": {"Pa": 0.59, "Sc": 1.41, "Tc": -1.6}, "mean_basin_volumes_Å3": {"Pa": 23.2, "Sc": 11.7, "Tc": 25.4}}, "structure": {"cell": {"a": 9.084, "c": 5.642}, "sites": [["Pa", "3a", 0, 0, 0], ["Sc", "9b", 0.138, 0.862, 0.4689], ["Tc", "9b", 0.1548, 0.8452, 0.9542]], "relaxed_in": "r²SCAN", "starting_structure": "a guess, made by putting other elements into another crystal's structure, and relaxing or resizing it with learned potentials"}, "ground_state": {"method": "r²SCAN", "program": "our DFT code", "energy_above_hull_meV_per_atom": 0, "magnetic_order": "none"}, "run_times": {"this_property": ["Our DFT code, r²SCAN single point with Bader charges (7 atoms, 9×9×9 k-mesh): 43 s on 4 vCPUs (Intel Xeon)."]}}